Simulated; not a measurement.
{"material": "P4/mmm MnPt(001) on P-42₁m BaTe₃(001)", "family": "metals on semiconductors and insulators", "design": {"substrate": "BaTe3", "film": "MnPt", "fit": 1}, "method": "One abrupt interface between two stoichiometric slabs in vacuum, at 0 K, with the film strained to the substrate. Indices are on the axes of each space group's standard setting. Each crystal was relaxed beforehand in r²SCAN+rVV10 in VASP. The learned potential PET-MAD ranked its faces and endings, and with D3 chose the arrangement, and but for magnetic metals and some other magnets set the film's thinning and inner displacements and each slab's far face, which DFT holds as they are. r²SCAN+rVV10 in our DFT code (PAW, 480 eV, dipole correction) relaxed up to 6 Å on each side of the interface, and the same atoms of each slab alone, for up to three pairs of endings. The values are those of the pair with the highest work of separation less the cost of its two cuts, which is the potential's less what the bare slabs gain in DFT. Band edges are those of the unstrained bulk crystals in HSE06, plus any spin–orbit shift from r²SCAN in VASP, lined up by the atoms' potentials in each slab's middle, and followed to the interface along any field there.", "check_against_measurements": {"summary": "The barriers were compared with published measurements on 249 pairs, whatever face was measured and with a pair's two barriers related by its measured gap, and were 0.45 eV off for electrons and 0.53 for holes (root mean square), with the largest misses on wide gaps. Their differences between two substrates under one metal beat predicting none, though for electrons only narrowly without the gaps of over 5 eV, but those between two metals on one substrate didn't: they were 0.44 eV off against 0.38, though 70% of those measured at 0.2 eV or more had the right sign. The works were compared with those of 62 pairs, mostly from liquid drops on ceramics or glass and then raised by 28% (the median by which the solid metals' calculated surface energies exceed their liquids' measured surface tensions), and were 0.76 J/m² too high on average, most of all on nitrides, SiC and diamond, and their differences were worse than predicting none (1.04 against 0.54 J/m²). The dipole is unchecked. Where two metals' barriers were calculated to differ by 0.65 eV or more, the measured difference was typically a third of that, so a ranking of metals is the calculation's, and may not hold in real contacts. The 25 electron barriers that were calculated at 0.6 eV or less, with 1.5 eV or more for holes, were 0.5 eV too low on average. About a fifth of the library was added after this comparison: most of its magnets, ordered alloys and semimetals, every crystal of over 24 atoms, and those with Pr, Nd or a noble gas. Eleven electron barriers with those metals, seven of them Cr's, were then 0.77 eV off, or 0.43 without Cr on BN, which was 2.2 eV too low. Three more were stopped unfinished.", "properties": {"electron barrier": {"bar": "missed, with an error in a change of substrate of 0.63 eV, against a bar of 0.40 and 1.31 for predicting no change", "least_change_taken_as_resolved": "0.65 eV"}, "hole barrier": {"bar": "missed, with an error in a change of substrate of 0.80 eV, against a bar of 0.40 and 1.71 for predicting no change", "least_change_taken_as_resolved": "0.8 eV"}}, "failed": {"a barrier's change between two metals on one substrate": "an error of 0.44 eV, against a bar of 0.40 and 0.38 for predicting no change", "work of separation": "an error in a change of 1.04 J/m², against a bar of 0.45 and 0.54 for predicting no change"}}, "known_limit": "Against measurements of liquid metals on crystals with a gap, this method's works of separation did worse than predicting no change. They are those of ideal, clean faces, and can be many times the measured ones, above all on diamond, SiC and nitrides.", "warnings": ["r²SCAN often makes a magnetic metal's moments too large, as it may MnPt's.", "Nothing tests how far the two crystals would react in time, or whether this interface could be grown. Other faces, endings or oxygen contents can give very different values."], "caution": "Some of these results are doubtful; see the notes after them.", "substrate": {"formula": "BaTe3", "space_group": "P-42_1m", "lattice_lengths_A": [7.971, 7.971, 4.426], "face": "(001)", "cells_in_the_ending": 1, "outer_planes_before_relaxing": "Te₂, Te at 1.7 Å, Ba₂ at 2.2 Å, Te at 2.7 Å (the cut goes through a plane of Te₄, and leaves it partly filled, with Te₂)", "on_the_relaxed_bare_face": "each element's outermost atom lies at a depth of 0.0 Å for Te and 2.0 Å for Ba", "hse06_gap_eV": 1.38, "r2scan_rvv10_gap_without_spin_orbit_coupling_eV": 1.07, "spin_orbit_coupling_included": true, "bare_ionisation_energy_eV": 6.11, "bare_electron_affinity_eV": 4.73}, "film": {"formula": "MnPt", "space_group": "P4/mmm", "lattice_lengths_A": [2.826, 2.826, 3.649], "face": "(001)", "cells_in_the_ending": 1, "outer_planes_before_relaxing": "Pt₂, Mn₂ at 1.8 Å", "on_the_relaxed_bare_face": "each element's outermost atom lies at a depth of 0.0 Å for Pt and 1.7 Å for Mn", "note": "The lattice lengths are the unstrained crystal's, and the bare levels the strained film's.", "bare_work_function_eV": 5.16}, "fit": "4 cells of MnPt(001) on 1 of BaTe₃(001), with [1-10] along [100], in 63.5 Å² and 104 atoms; the film is strained by −0.3% and −0.3% in the plane and +0.3% along its normal", "values": {"electron_barrier_eV": 0.37, "hole_barrier_eV": 1.01, "work_of_separation_J_per_m2": 1.72, "shortest_distance_across_A": 2.62, "interface_dipole_eV": 0.06}, "standard_errors": {}, "definitions": {"electron_barrier_eV": "The substrate's conduction edge less the Fermi level.", "hole_barrier_eV": "The Fermi level less the substrate's valence edge.", "work_of_separation_J_per_m2": "The energy to part the interface into two relaxed slabs, with the film still strained.", "shortest_distance_across_A": "The shortest distance between an atom of the substrate and one of the film.", "interface_dipole_eV": "How far joining raises the film's levels against the substrate's, from where a common vacuum level puts them."}, "search": ["the learned potential PET-MAD, with D3's dispersion, relaxed 32 placings of 2 pairs of endings, and has a work of separation of 1.53 J/m² for this one", "BaTe₃ ends, before relaxing and in one cell of its face, in Te₂, Te at 1.7 Å, Ba₂ at 2.2 Å, Te at 2.7 Å (the cut goes through a plane of Te₄, and leaves it partly filled, with Te₂)", "MnPt ends, before relaxing and in one cell of its face, in Pt₂, Mn₂ at 1.8 Å", "the potential has no spin, and was given V in place of Mn", "in the search, magnetic MnPt kept its bulk's structure throughout"], "other_endings": ["in the same DFT with MnPt ending in Mn₂, Pt₂ at 1.8 Å, which ranks 0.10 J/m² behind: electron barrier 0.17 eV, hole barrier 1.21 eV, dipole −0.39 eV and work of separation 1.79 J/m², with a bare work function of 4.52 eV for MnPt and Mn–Te nearest across (its joined cell's furthest atom, of Te, moved 1.58 Å; less sure, for a rearranged joined cell)"], "bonding": "shortest distance across 2.62 Å (Pt–Te, the film's atom first); contacts within 1.17 times their covalent radii and 0.7 Å of both atoms' shortest: Pt–Te 15.7 per nm² at 2.62–2.80 Å", "magnetism": ["bulk MnPt is antiferromagnetic, with 4.0 µB on Mn, which came lowest from 6 collinear starts in VASP's r²SCAN before it was relaxed, by 72 meV for each magnetic atom; longer and non-collinear orders weren't tried, and the real crystal's may differ", "in our DFT code's spheres, which differ from VASP's, its magnetic atoms nearest the interface have 3.9 to 4.0 µB on Mn, against 3.9 µB on Mn at the bare face; inside the slab they have 4.0 µB on Mn", "MnPt's cells are counted as magnetic ones, and its slab's moments needn't cancel", "with spins started as in the bulk, the joined cell has 0.7 µB, and its parts 0.0"], "moments_of_the_structures_atoms_bohr_magnetons": [0.0, 0.0, 0.0, 0.0, 0.0, 0.0, 0.0, 0.0, 0.0, 0.0, 0.0, 0.0, 0.0, 0.0, 0.0, 0.0, 0.0, 0.0, 0.0, 0.0, 0.0, 0.0, 0.0, 0.0, 0.0, 0.0, 0.0, 0.0, 0.0, 0.01, 0.01, 0.01, 0.06, 0.06, 0.02, 0.01, 0.01, -0.04, 0.06, 0.04, 4.26, -4.26, 0.0, -0.0, 4.02, -4.02, -0.0, 0.0, 4.0, -4.0, 0.0, 0.0, 3.9, -3.86, -0.0, 0.03, 4.26, -4.26, 0.0, 0.0, 4.02, -4.02, 0.0, 0.0, 4.02, -4.01, 0.0, 0.0, 4.0, -4.04, 0.06, 0.06, 4.26, -4.26, -0.0, -0.0, 4.02, -4.02, 0.0, 0.0, 4.01, -4.02, -0.0, -0.0, 4.04, -4.0, -0.04, -0.04, 4.26, -4.26, -0.0, -0.0, 4.02, -4.02, 0.0, -0.0, 4.0, -4.0, 0.0, -0.0, 3.9, -3.86, 0.03, -0.0], "structure": {"cell_A": [[7.971, 0.0, 0.0], [0.0, 7.971, 0.0], [0.0, 0.0, 50.4]], "symbols": "Te Te Te Ba Ba Te Te Te Te Te Te Ba Ba Te Te Te Te Te Te Ba Ba Te Te Te Te Te Te Ba Ba Te Te Te Te Te Te Ba Ba Te Te Te Mn Mn Pt Pt Mn Mn Pt Pt Mn Mn Pt Pt Mn Mn Pt Pt Mn Mn Pt Pt Mn Mn Pt Pt Mn Mn Pt Pt Mn Mn Pt Pt Mn Mn Pt Pt Mn Mn Pt Pt Mn Mn Pt Pt Mn Mn Pt Pt Mn Mn Pt Pt Mn Mn Pt Pt Mn Mn Pt Pt Mn Mn Pt Pt", "substrate_atoms": 40, "positions_from_the_learned_potential_A": [[1.58, 5.58, 7.12], [6.37, 2.4, 7.12], [7.96, 3.99, 8.77], [7.97, 0.02, 9.21], [3.98, 4.0, 9.21], [3.99, 0.01, 9.98], [2.31, 1.67, 11.47], [5.65, 6.31, 11.47], [1.64, 5.63, 11.51], [6.32, 2.35, 11.51], [0.0, 3.99, 13.14], [0.0, 0.0, 13.67], [3.99, 3.99, 13.67], [3.99, 0.0, 14.21], [2.38, 1.6, 15.87], [5.59, 6.37, 15.87], [1.6, 5.59, 15.9], [6.37, 2.38, 15.9], [0.0, 3.99, 17.56], [0.0, 0.0, 18.1], [3.99, 3.99, 18.1], [3.99, 0.0, 18.64], [2.38, 1.6, 20.3], [5.59, 6.37, 20.3], [1.6, 5.59, 20.33], [6.37, 2.38, 20.33], [0.0, 3.99, 21.99], [0.0, 0.0, 22.53], [3.99, 3.99, 22.53], [3.99, 0.0, 23.06], [2.3, 1.67, 24.76], [5.64, 6.3, 24.64], [1.74, 5.83, 24.78], [6.12, 2.22, 24.76], [0.3, 3.67, 25.96], [7.69, 0.03, 27.0], [3.94, 4.21, 26.97], [4.41, 7.49, 28.5], [2.1, 1.86, 28.57], [6.93, 4.99, 28.29], [4.27, 3.67, 43.28], [6.26, 1.67, 43.28], [4.27, 1.67, 41.45], [6.26, 3.67, 41.45], [4.27, 3.67, 39.62], [6.26, 1.67, 39.62], [4.27, 1.67, 37.79], [6.26, 3.67, 37.79], [4.27, 3.67, 35.96], [6.26, 1.67, 35.96], [4.27, 1.67, 34.13], [6.26, 3.67, 34.13], [4.27, 3.67, 32.3], [6.26, 1.67, 32.3], [4.27, 1.67, 30.47], [6.26, 3.67, 30.47], [0.28, 3.67, 43.28], [2.27, 1.67, 43.28], [0.28, 1.67, 41.45], [2.27, 3.67, 41.45], [0.28, 3.67, 39.62], [2.27, 1.67, 39.62], [0.28, 1.67, 37.79], [2.27, 3.67, 37.79], [0.28, 3.67, 35.96], [2.27, 1.67, 35.96], [0.28, 1.67, 34.13], [2.27, 3.67, 34.13], [0.28, 3.67, 32.3], [2.27, 1.67, 32.3], [0.28, 1.67, 30.47], [2.27, 3.67, 30.47], [4.27, 7.65, 43.28], [6.26, 5.66, 43.28], [4.27, 5.66, 41.45], [6.26, 7.65, 41.45], [4.27, 7.65, 39.62], [6.26, 5.66, 39.62], [4.27, 5.66, 37.79], [6.26, 7.65, 37.79], [4.27, 7.65, 35.96], [6.26, 5.66, 35.96], [4.27, 5.66, 34.13], [6.26, 7.65, 34.13], [4.27, 7.65, 32.3], [6.26, 5.66, 32.3], [4.27, 5.66, 30.47], [6.26, 7.65, 30.47], [0.28, 7.65, 43.28], [2.27, 5.66, 43.28], [0.28, 5.66, 41.45], [2.27, 7.65, 41.45], [0.28, 7.65, 39.62], [2.27, 5.66, 39.62], [0.28, 5.66, 37.79], [2.27, 7.65, 37.79], [0.28, 7.65, 35.96], [2.27, 5.66, 35.96], [0.28, 5.66, 34.13], [2.27, 7.65, 34.13], [0.28, 7.65, 32.3], [2.27, 5.66, 32.3], [0.28, 5.66, 30.47], [2.27, 7.65, 30.47]], "relaxed_positions_A": [[1.58, 5.58, 7.12], [6.37, 2.4, 7.12], [7.96, 3.99, 8.77], [7.97, 0.02, 9.21], [3.98, 4.0, 9.21], [3.99, 0.01, 9.98], [2.31, 1.67, 11.47], [5.65, 6.31, 11.47], [1.64, 5.63, 11.51], [6.32, 2.35, 11.51], [0.0, 3.99, 13.14], [0.0, 0.0, 13.67], [3.99, 3.99, 13.67], [3.99, 0.0, 14.21], [2.38, 1.6, 15.87], [5.59, 6.37, 15.87], [1.6, 5.59, 15.9], [6.37, 2.38, 15.9], [0.0, 3.99, 17.56], [0.0, 0.0, 18.1], [3.99, 3.99, 18.1], [3.99, 0.0, 18.64], [2.38, 1.6, 20.3], [5.59, 6.37, 20.3], [1.6, 5.59, 20.33], [6.37, 2.38, 20.33], [0.0, 3.99, 21.99], [0.0, 0.0, 22.53], [3.99, 3.99, 22.53], [3.99, 0.0, 23.06], [2.35, 1.63, 24.76], [5.62, 6.32, 24.67], [1.76, 5.8, 24.76], [6.15, 2.22, 24.76], [0.2, 3.78, 26.03], [7.77, 0.03, 27.0], [3.93, 4.15, 26.99], [4.39, 7.53, 28.61], [2.08, 1.88, 28.69], [6.88, 5.04, 28.41], [4.27, 3.66, 43.26], [6.26, 1.67, 43.26], [4.27, 1.67, 41.43], [6.26, 3.66, 41.43], [4.27, 3.66, 39.6], [6.26, 1.67, 39.6], [4.27, 1.67, 37.77], [6.26, 3.66, 37.77], [4.27, 3.66, 35.94], [6.26, 1.67, 35.94], [4.26, 1.66, 34.12], [6.26, 3.66, 34.13], [4.28, 3.64, 32.26], [6.23, 1.66, 32.26], [4.29, 1.67, 30.39], [6.23, 3.61, 30.52], [0.28, 3.66, 43.26], [2.28, 1.67, 43.26], [0.28, 1.67, 41.43], [2.28, 3.66, 41.43], [0.28, 3.66, 39.6], [2.28, 1.67, 39.6], [0.28, 1.67, 37.77], [2.28, 3.66, 37.77], [0.28, 3.66, 35.94], [2.28, 1.67, 35.94], [0.29, 1.67, 34.12], [2.28, 3.66, 34.12], [0.27, 3.68, 32.26], [2.29, 1.66, 32.23], [0.22, 1.66, 30.54], [2.29, 3.73, 30.55], [4.27, 7.65, 43.26], [6.26, 5.66, 43.26], [4.27, 5.66, 41.43], [6.26, 7.65, 41.43], [4.27, 7.65, 39.6], [6.26, 5.66, 39.6], [4.27, 5.66, 37.77], [6.26, 7.65, 37.77], [4.27, 7.65, 35.94], [6.26, 5.66, 35.94], [4.27, 5.66, 34.12], [6.26, 7.64, 34.12], [4.26, 7.66, 32.24], [6.27, 5.65, 32.25], [4.27, 5.61, 30.49], [6.3, 7.65, 30.49], [0.28, 7.65, 43.26], [2.28, 5.66, 43.26], [0.28, 5.66, 41.43], [2.28, 7.65, 41.43], [0.28, 7.65, 39.6], [2.28, 5.66, 39.6], [0.28, 5.66, 37.77], [2.28, 7.65, 37.77], [0.28, 7.65, 35.94], [2.28, 5.66, 35.94], [0.29, 5.66, 34.13], [2.28, 7.66, 34.12], [0.3, 7.64, 32.26], [2.29, 5.69, 32.26], [0.33, 5.69, 30.52], [2.28, 7.63, 30.39]], "largest_force_eV_per_A": 0.066}, "notes_on_the_results": {"warnings": ["BaTe₃'s bare levels, and so the dipole, are those of its partly filled plane, and may be far from a real surface's. So may the line-up, where the crystals hardly bond.", "The joined cell has rearranged, moving an atom of Te in BaTe₃ by 2.0 Å, and another search could end elsewhere."]}, "run_times": ["structure search with the learned potential PET-MAD and D3 (104 atoms): 258 s on 16 vCPUs (AMD EPYC).", "r²SCAN+rVV10 potentials and edges of a bulk crystal in our DFT code (8 atoms): 6 s on 16 vCPUs (AMD EPYC).", "HSE06 band edges of a bulk crystal in our DFT code (8 atoms): 32 s on 16 vCPUs (Intel Xeon).", "r²SCAN+rVV10 relaxation of a slab in our DFT code, 5 runs (40 to 104 atoms): 43 to 1,090 s each on 16 vCPUs (AMD EPYC).", "r²SCAN+rVV10 single point of a slab in our DFT code, 2 runs (104 atoms): 328 to 478 s each on 60 vCPUs (Intel Xeon).", "r²SCAN+rVV10 single point of a slab in our DFT code, 3 runs (40 to 64 atoms): 51 to 182 s each on 16 vCPUs (AMD EPYC)."]}